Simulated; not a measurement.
{"formula": "Ti5Mn2Ga", "space_group": "I4/mmm", "property": "orbital make-up of the electronic states", "method": {"name": "r²SCAN, with Löwdin's projections of the states", "program": "our DFT code", "known_error": "In our tests on 61 crystals, our DFT code and VASP agreed within 0.05 eV on a centre and 1 point on a share nine times in ten, but another choice of orbitals often changes a share by 10 to 60% of itself, and typically moves a centre by 0.1 eV, or by 0.3 for an early metal's d and 0.7 for a metal's p."}, "notes": ["Our DFT code projects the states on free atoms' orbitals, made orthogonal by Löwdin's method, and our own script averages over energy, so counts and shares are approximate.", "A shell's centre is the mean energy of the middle 80% of its filled states, over all its element's atoms, and its marks are the means around their 10% and 90% points. Its count includes its share of the bonds, so a formally empty shell has one too.", "Energies are from the Fermi level, and states are counted down to −12 eV, or −17 for Ti 3d, Ga 4s and Ga 4p. A shell may have gaps between its marks, so its centre is a mean and needn't be a level. Weight in a distant band can pull a mark far out, and the centre too.", "Densities of states are of both spins, and are converged to about 5%, except beside narrow peaks and in dips. Those at the Fermi level are averaged over about 0.1 eV, so beside a steep edge they take in its tail.", "The rest of the states lies in shells that aren't named, such as most elements' outer s, or in no orbital, as between the atoms. Most metals' empty p shells aren't projected on, so their neighbours' counts and shares take in part of that weight.", "The remaining notes are on the crystal's structure and ground state.", "r²SCAN can give a metal moments that are too large, or that the real one lacks, and can choose the wrong order."], "values": {"filled_shells": {"Ti 3d": {"electrons_per_atom": 2.9, "centre_eV": -1.66, "lower_mark_eV": -3.3, "upper_mark_eV": -0.4}, "Mn 3d": {"electrons_per_atom": 6.0, "centre_eV": -1.59, "lower_mark_eV": -2.8, "upper_mark_eV": -0.6}, "Ga 4s": {"electrons_per_atom": 1.2, "centre_eV": -6.87, "lower_mark_eV": -7.9, "upper_mark_eV": -3.8}, "Ga 4p": {"electrons_per_atom": 2.9, "centre_eV": -2.43, "lower_mark_eV": -4.5, "upper_mark_eV": -0.8}}, "states_at_the_fermi_level_per_eV_per_atom": 0.65, "mean_states_per_eV_per_atom_in_ranges_from_the_fermi_level": {"−1.5 to 0 eV": 1.23, "−0.3 to 0 eV": 0.83, "0 to 0.3 eV": 0.38, "0 to 1.5 eV": 0.88}, "shares_at_the_fermi_level_percent": {"Ti 3d": 57, "Mn 3d": 28, "Ga 4p": 3, "Ga 4s": 1, "the rest": 12}, "states_at_the_fermi_level_per_eV_per_atom_of_its_element": {"Ti 3d": 0.59, "Mn 3d": 0.73, "Ga 4s": 0.033, "Ga 4p": 0.16}}, "structure": {"cell": {"a": 4.278, "c": 13.083}, "sites": [["Ti", "2a", 0, 0, 0], ["Ti", "8g", 0, 0.5, 0.1415], ["Mn", "4e", 0, 0, 0.2476], ["Ga", "2b", 0, 0, 0.5]], "relaxed_in": "r²SCAN", "starting_structure": "a guess, made by putting other elements into another crystal's structure, and relaxing or resizing it with learned potentials"}, "ground_state": {"method": "r²SCAN", "program": "our DFT code", "energy_above_hull_meV_per_atom": 20, "magnetic_order": "ferrimagnetic"}, "notes_on_the_results": {"notes": ["Within 1.5 eV of the Fermi level the density of states, per eV and atom and averaged over about 0.1 eV, is highest (1.91) at −1.35 eV. It stays above half of that from −2.08 to −0.83 eV, which reaches beyond those 1.5 eV. Within 1.5 eV of the Fermi level it is lowest (0.31) at +0.25 eV."]}, "run_times": {"this_property": ["Our DFT code, r²SCAN single point with density of states (8 atoms, 9×9×9 k-mesh, 16×16×16 k-mesh for the density of states, spin-polarised): 45 s on 16 vCPUs (AMD EPYC)."]}}